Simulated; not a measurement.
{"material": "amorphous Si₆₇La₃₃ oxide", "family": "silicate, aluminate and oxynitride glasses", "design": {"Al": 0, "Mg": 0, "Sr": 0, "La": 33, "Y": 0, "Sc": 0, "Ta": 0, "Ti": 0, "nitrogen": 0}, "nominal_atomic_percent": {"Si": 23.63, "La": 11.64, "O": 64.73}, "method": "One small cell of this glass, which a learned potential quenched from the melt. r²SCAN in the DFT code relaxed the atoms without spin, in a cell whose volume the potential had set, and HSE06 was run on the result. A gap lies between a cell's highest filled and lowest empty levels at Γ, so tail and defect states count. The formation energy is from the elements' crystals and O₂ and N₂ molecules, with no correction. The quench is many orders of magnitude faster than any real melt's, and the glass has no hydrogen or pores, so a deposited film may be denser or lighter. This composition may crystallise or unmix when it is really melted.", "check_against_measurements": "None of these values has been checked against measurements.", "atoms_in_the_cell": {"La": 10, "O": 53, "Si": 19}, "shows_crystalline_order": false, "formation_energy_ev_per_atom": -3.214, "r2scan_gap_ev": 4.481, "hse06_gap_ev": 5.674, "relaxation": {"converged": true, "steps": 7, "energy_change_ev": -0.109, "largest_force_left_ev_per_angstrom": 0.047}, "structure_from_the_learned_potential": {"cubic_cell_side_angstrom": 10.693, "positions_angstrom": {"La": [[8.027, 9.485, 3.851], [4.749, 6.027, 1.151], [1.205, 0.816, 4.343], [10.079, 5.869, 8.384], [6.002, 2.424, 0.098], [4.613, 3.522, 4.21], [5.29, 8.597, 6.605], [9.232, 0.441, 0.585], [1.513, 7.962, 5.664], [5.269, 4.755, 7.927]], "O": [[8.201, 3.619, 3.998], [1.632, 10.199, 6.465], [0.542, 4.909, 3.438], [0.192, 7.001, 1.964], [0.07, 1.92, 6.35], [7.314, 9.099, 8.471], [5.184, 2.377, 8.374], [6.316, 4.245, 5.806], [8.257, 6.722, 9.49], [3.197, 5.043, 2.698], [1.029, 9.044, 3.603], [4.757, 10.502, 0.612], [3.706, 8.333, 4.674], [2.251, 2.889, 3.801], [6.299, 4.55, 2.445], [10.677, 3.693, 8.339], [10.074, 9.455, 9.841], [7.097, 10.114, 1.718], [5.755, 9.808, 4.413], [2.56, 1.195, 0.891], [5.945, 6.997, 8.27], [1.698, 1.452, 8.314], [4.57, 1.833, 5.776], [5.043, 8.475, 2.246], [2.726, 5.412, 8.408], [9.285, 0.472, 4.88], [7.39, 7.673, 5.45], [5.467, 4.546, 10.226], [2.115, 3.394, 6.802], [0.33, 1.273, 2.298], [0.155, 1.793, 10.497], [8.918, 0.35, 7.513], [8.659, 5.267, 6.12], [8.935, 5.157, 2.051], [9.819, 7.552, 6.572], [3.613, 7.107, 10.223], [3.761, 5.2, 6.007], [9.42, 6.804, 4.071], [1.448, 3.557, 1.349], [6.262, 8.174, 0.006], [1.1, 5.807, 6.437], [1.158, 7.422, 9.324], [3.185, 7.815, 7.557], [1.313, 9.028, 0.883], [6.33, 0.303, 7.177], [9.614, 9.298, 2.137], [7.394, 0.794, 9.651], [2.01, 9.772, 9.16], [7.932, 2.718, 1.431], [3.519, 10.481, 3.012], [4.748, 1.98, 2.11], [3.905, 0.071, 7.659], [8.275, 2.608, 6.368]], "Si": [[5.855, 9.353, 1.069], [8.77, 6.849, 5.592], [9.242, 1.315, 6.252], [2.399, 4.969, 6.81], [10.105, 5.916, 2.861], [0.906, 2.645, 7.591], [3.857, 0.721, 1.689], [1.852, 4.132, 2.821], [7.854, 3.931, 5.542], [7.022, 7.695, 9.278], [7.531, 0.005, 8.268], [4.473, 9.259, 3.623], [1.12, 1.983, 1.046], [0.388, 8.619, 2.17], [7.833, 3.991, 2.433], [4.968, 1.278, 7.211], [2.268, 0.011, 7.881], [0.879, 8.973, 9.988], [2.746, 7.022, 8.903]]}}, "structure_relaxed_by_dft": {"cubic_cell_side_angstrom": 10.693, "positions_angstrom": {"La": [[8.02, 9.514, 3.861], [4.751, 6.001, 1.144], [1.197, 0.835, 4.338], [10.102, 5.918, 8.406], [6.014, 2.403, 0.123], [4.619, 3.51, 4.207], [5.26, 8.612, 6.593], [9.234, 0.4, 0.555], [1.463, 7.985, 5.657], [5.271, 4.733, 7.944]], "O": [[8.214, 3.635, 4.006], [1.651, 10.203, 6.483], [0.571, 4.906, 3.44], [0.2, 7.007, 1.996], [0.076, 1.922, 6.377], [7.336, 9.068, 8.393], [5.212, 2.373, 8.386], [6.309, 4.234, 5.8], [8.191, 6.67, 9.454], [3.206, 5.014, 2.657], [0.996, 9.081, 3.602], [4.75, 10.493, 0.612], [3.696, 8.316, 4.651], [2.26, 2.887, 3.791], [6.303, 4.564, 2.455], [10.681, 3.715, 8.364], [10.068, 9.376, 9.816], [7.084, 10.129, 1.734], [5.746, 9.809, 4.426], [2.548, 1.185, 0.898], [5.889, 7.026, 8.257], [1.726, 1.477, 8.313], [4.562, 1.826, 5.793], [5.068, 8.464, 2.248], [2.796, 5.417, 8.397], [9.286, 0.527, 4.876], [7.392, 7.68, 5.413], [5.456, 4.52, 10.248], [2.113, 3.414, 6.798], [0.324, 1.253, 2.294], [0.156, 1.74, 10.483], [8.903, 0.357, 7.502], [8.637, 5.28, 6.151], [8.942, 5.169, 2.068], [9.792, 7.567, 6.606], [3.651, 7.115, 10.206], [3.771, 5.177, 5.976], [9.466, 6.787, 4.117], [1.419, 3.538, 1.341], [6.295, 8.223, 10.667], [1.115, 5.856, 6.483], [1.193, 7.407, 9.321], [3.167, 7.83, 7.527], [1.284, 9.025, 0.885], [6.325, 0.302, 7.153], [9.583, 9.288, 2.137], [7.379, 0.729, 9.654], [2.01, 9.789, 9.184], [7.949, 2.737, 1.44], [3.517, 10.471, 3.007], [4.745, 1.971, 2.108], [3.913, 0.072, 7.691], [8.276, 2.63, 6.391]], "Si": [[5.86, 9.363, 1.064], [8.761, 6.852, 5.612], [9.248, 1.339, 6.265], [2.413, 4.992, 6.805], [10.121, 5.909, 2.886], [0.91, 2.675, 7.607], [3.85, 0.708, 1.682], [1.861, 4.114, 2.798], [7.851, 3.945, 5.548], [7.003, 7.695, 9.239], [7.518, 10.68, 8.25], [4.471, 9.254, 3.612], [1.099, 1.961, 1.034], [0.362, 8.63, 2.177], [7.833, 4.001, 2.437], [4.964, 1.28, 7.227], [2.272, 0.02, 7.895], [0.882, 8.953, 9.986], [2.787, 7.027, 8.889]]}}, "run_times": ["a learned potential's quench at 7 K/ps in LAMMPS, 4 melts to a run, 4 runs (397 atoms): 2,591 to 4,002 s each on 4 vCPUs (AMD EPYC, Intel Xeon).", "a learned potential's quench of 6 small cells in LAMMPS (82 atoms): 141 s on 4 vCPUs (AMD EPYC).", "r²SCAN relaxation, 6 runs (77 to 82 atoms): 22 to 54 s each on 16 vCPUs (AMD EPYC, Intel Xeon).", "r²SCAN single point, 6 runs (77 to 82 atoms): 5 to 11 s each on 16 vCPUs (AMD EPYC, Intel Xeon).", "HSE06 single point, 6 runs (77 to 82 atoms): 12 to 20 s each on 16 vCPUs (AMD EPYC)."]}